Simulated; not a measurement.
{"reaction": "Al(C2H5)2F + HF → Al(C2H5)F2 + C2H6", "what": "Protolysis in the gas: the F of HF takes the place of C2H5 on Al, and that leaves with its H.", "about": "One reaction of two uncharged molecules in the gas. The first is a precursor for atomic layer or chemical vapour deposition, a fragment of one or the product of its earlier exchanges, and the other a co-reactant, etchant, by-product or radical that it may meet. Such reactions run where doses overlap, and are only analogues of those on a surface. The reaction was listed by rule, so the same pair may react faster in another way, and its molecules may never have been made. Each is taken as a monomer, though some, such as BH3 and many of Al's, dimerise. Formulas show which atoms are joined, and no multiple bonds.", "method": {"program": "PySCF 2.15.1, in Gaussian basis sets with density fitting. Elements beyond Kr have scalar-relativistic core potentials, and lighter ones no relativity.", "search": "The learned potential OrbMol-v2 searched each molecule's shapes, conformers and spins. It sought the path from random guesses with the bonds half made, and by drawing the free molecules together, and followed each saddle down on both sides. Isomers of one complex are taken to interconvert freely.", "structures": "The lowest few forms of each molecule and the lowest path's saddles were relaxed in ωB97X-D3(BJ), in def2-TZVP with def2-SVP on C and H. So were that path's intermediates, and the reactants' complex and the deepest one where the potential binds them by over 34 kJ/mol, in one whole spin. That functional also gave the harmonic vibrations (by finite differences), the dipoles, the Mayer bond orders and the Hirshfeld charges, whose free atoms are spherical, spin-restricted Hartree–Fock ones.", "energies": "Single points on those structures in def2-TZVPD, with no counterpoise correction. ωB97M-V is the main method, and each molecule has the spin that is lowest in it. Open shells are unrestricted, and so is a singlet saddle, pair's complex or molecule with a partly filled d shell, where ωB97X-D3(BJ) finds that lower. Those states were tested for stability only in that functional, from which the others start. The d⁰ molecules of Cr, Ru and Os were tested too, unless a doubt says otherwise, but are taken as open shells only where all four functionals prefer that by 8 kJ/mol or more, since exact exchange favours it. Other singlet molecules are restricted and untested. r²SCAN has no exact exchange, and usually puts barriers too low. Spin–orbit coupling is left out, but for the levels of free O, OH and halogen atoms, which are from separate first-order PBE0 runs in our DFT code.", "CCSD(T)": "On restricted Hartree–Fock orbitals with a frozen core, in def2-TZVPP, plus MP2's change on going to def2-QZVPP. It isn't extrapolated to a complete basis. Transition metals' outer s and p shells, and the d shells of Ga to Br and In to I, are correlated in these valence bases with no counterpoise correction, which overbinds their saddles and complexes (by up to 26 kJ/mol, or 39%, in a few tests in MP2).", "thermal_terms": "Ideal gases at 1 bar, of rigid rotors with unscaled harmonic vibrations, each in one conformer. The entropy of modes under about 100 cm⁻¹ is damped by Grimme's formula. All the methods share these terms.", "rates": "Transition-state theory from the free reactants over each saddle, with Eckart's tunnelling. That is in series with their meeting, as hard spheres 5 Å across, and with the products' parting, by detailed balance with such a meeting (or for a single product, with its falling apart at kT/h). They're forward rates, in the limit of high pressure, with any complex in a steady state. An error of 10 kJ/mol changes one eightfold at 300 °C. The shared entropies' error can be tenfold too, and isn't in the spread."}, "known_errors": ["Against measurements on small molecules, ωB97M-V missed three of our five marks. Its reaction enthalpies are off by 7 kJ/mol on average (8%) in 27 cases with no transition metal, which passed, and by 20 (24%) in 14 with one, which missed. Its 16 rates of abstraction are off threefold on average, which passed. Its 12 other rates are off twentyfold, and their changes between like cases by 106%, which missed. The worst are its only two of transition metals: Ti(NMe2)4 with NH3 is ten million times too slow, for no known reason, and Fe(CO)4 with H2, which changes spin, 20,000 times too fast. Its 20 activation energies are off by 7 kJ/mol (42%), which missed. In that order CCSD(T), which lacks that Ti case, is off by 6%, 16%, elevenfold, eightfold and 21%. Four more cases have no calculated rate. Nearly all the rates are of silanes and germanes, and none is of Mo, W, Ru, Rh or Ir, nor of an exchange between centres, a silylation, an addition to an oxo or a transfer of O.", "In 47 random cases with a rate, most of them small, a separate search from other random starts gave one over ten times higher in 1 (2%), by 300,000 times, and over ten times lower in 2.", "DFT refines only the potential's lowest saddle for a stage, unless that fails. "], "molecules": {"Al(C2H5)2F": {"spin": "singlet", "reacting_bonds": ["Al–C 1.95 Å, order 1.04"], "charges_e": ["Al +0.63"], "dipole_D": 1.93, "symmetry_number": 1}, "HF": {"spin": "singlet", "reacting_bonds": ["H–F 0.93 Å, order 0.97"], "dipole_D": 1.9, "symmetry_number": 1}, "Al(C2H5)F2": {"spin": "singlet", "reacting_bonds": ["Al–F 1.65 Å, order 1.10"], "charges_e": ["Al +0.72"], "dipole_D": 2.34, "symmetry_number": 1}, "C2H6": {"spin": "singlet", "reacting_bonds": ["H–C 1.10 Å, order 0.98"], "dipole_D": 0.0, "symmetry_number": 6}}, "reaction_enthalpy_at_298_K_kJ_mol": {"ωB97M-V": -194.2, "PW6B95-D3(BJ)": -197.4, "PBE0-D3(BJ)": -187.9, "r²SCAN-D4": -200.3, "CCSD(T)": -197.1, "range": "12.4 kJ/mol, 6% of their mean size", "signs": "agree"}, "of_which_zero_point_kJ_mol": 9.6, "reaction_entropy_at_298_K_J_mol_K": 1.6, "ωB97M-V_reaction_free_energy_at_1_bar_kJ_mol": {"100 °C": -195.2, "200 °C": -195.7, "300 °C": -196.0, "400 °C": -196.2}, "paths": [{"whole_spin": "singlet", "tries": 176, "path": "The lowest found. A lower one may exist.", "stages": [{"saddle_between": "the reactants' complex and the products' complex, by descents on the potential, whose saddle is like this one", "imaginary_mode_cm-1": "416i", "enthalpy_over_the_free_reactants_at_298_K_kJ_mol": {"ωB97M-V": -26.5, "PW6B95-D3(BJ)": -25.4, "PBE0-D3(BJ)": -30.5, "r²SCAN-D4": -40.2, "CCSD(T)": -21.5, "range": "18.7 kJ/mol, 65% of their mean size", "signs": "agree"}, "of_which_zero_point_kJ_mol": 4.3, "entropy_at_298_K_J_mol_K": -150.4, "parting": ["Al–C 2.04 Å, order 0.81", "H–F 1.03 Å, order 0.65"], "forming": ["Al–F 1.97 Å, order 0.43", "H–C 1.66 Å, order 0.22"], "charge_on_the_first_reactants_atoms_e": -0.05, "structure_Å": "Al 0.00 0.00 0.00; C -1.80 -0.86 -0.42; H -1.94 -1.72 -1.12; H -2.21 -0.03 -1.02; C -2.66 -1.10 0.84; H -3.72 -1.25 0.60; H -2.59 -0.25 1.54; H -2.32 -1.99 1.39; C 0.50 0.42 1.83; H -0.18 1.20 2.22; H 1.50 0.90 1.80; C 0.52 -0.79 2.78; H 1.22 -1.57 2.43; H 0.83 -0.51 3.80; H -0.47 -1.26 2.86; F 0.53 0.96 -1.26; F 0.61 -1.81 -0.47; H -0.41 -1.77 -0.59"}], "lowest_complexes_found": [{"what": "the reactants' complex", "enthalpy_over_the_free_reactants_at_298_K_kJ_mol": {"ωB97M-V": -49.4, "PW6B95-D3(BJ)": -47.7, "PBE0-D3(BJ)": -47.1, "r²SCAN-D4": -54.8, "range": "7.7 kJ/mol, 15% of their mean size", "signs": "agree"}, "entropy_at_298_K_J_mol_K": -139.5, "parting": ["Al–C 1.95 Å, order 1.05", "H–F 0.96 Å, order 0.83"], "forming": ["Al–F 2.11 Å, order 0.33", "H–C 3.42 Å, order 0.00"], "charge_on_the_first_reactants_atoms_e": -0.13}]}], "rates": {"°C": [100, 200, 300, 400], "log10_rate_constant_cm3_per_molecule_and_s": {"ωB97M-V": [-10.6, -11.1, -11.5, -11.7], "PW6B95-D3(BJ)": [-10.7, -11.2, -11.6, -11.8], "PBE0-D3(BJ)": [-10.1, -10.7, -11.1, -11.4], "r²SCAN-D4": [-9.4, -9.8, -10.3, -10.6], "CCSD(T)": [-11.2, -11.7, -11.9, -12.1], "range": [1.8, 1.9, 1.6, 1.5]}, "ωB97M-V_log10_chance_per_collision": [-1.3, -1.9, -2.3, -2.6], "ωB97M-V_limited_at_300_°C_by": "a saddle", "ωB97M-V_tunnelling_factor_at_the_highest_saddle": [1.0, 1.0, 1.0, 1.0]}, "doubts": ["Some of these results are doubtful; see the notes after them."], "notes_on_the_results": {"doubts": ["Its highest saddle lies below the free reactants in electronic energy, where transition-state theory overstates the rate. No barrier was sought on the way into the complex before it."]}, "run_times": ["search over shapes, conformers and spins, with the learned potential OrbMol-v2, 4 runs (2 to 16 atoms): 12 to 38 s each on 4 vCPUs (AMD EPYC, Intel Xeon).", "ωB97X-D3(BJ) relaxations and vibrations, and single points in four functionals, in PySCF, 2 runs (10 to 16 atoms): 126 to 487 s each on 8 vCPUs (AMD EPYC, Intel Xeon).", "ωB97X-D3(BJ) relaxations and vibrations, and single points in four functionals, in PySCF, 2 runs (2 to 8 atoms): 10 to 34 s each on 4 vCPUs (AMD EPYC).", "search for a reaction's path, with the learned potential OrbMol-v2, 2 runs (18 atoms): 608 to 695 s each on 16 vCPUs (AMD EPYC).", "ωB97X-D3(BJ) saddle search and vibrations, and single points in four functionals, in PySCF (18 atoms): 516 s on 8 vCPUs (AMD EPYC).", "ωB97X-D3(BJ) relaxation of a complex, its vibrations, and single points in four functionals, in PySCF (18 atoms): 709 s on 8 vCPUs (Intel Xeon).", "CCSD(T) in a triple-zeta basis, and MP2 in that and a quadruple-zeta one, in PySCF, 2 runs (16 to 18 atoms): 998 to 3,100 s each on 16 vCPUs (AMD EPYC).", "CCSD(T) in a triple-zeta basis, and MP2 in that and a quadruple-zeta one, in PySCF, 2 runs (2 to 8 atoms): 4 to 32 s each on 4 vCPUs (AMD EPYC, Intel Xeon).", "CCSD(T) in a triple-zeta basis, and MP2 in that and a quadruple-zeta one, in PySCF (10 atoms): 226 s on 8 vCPUs (AMD EPYC)."]}